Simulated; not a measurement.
{"step": "CHNH* → HCN* + H*", "face": "Ru(10-11)", "method": "r²SCAN+rVV10 single points in two plane-wave PAW programs, our DFT code and VASP 6.6.1 (at 600 eV, mostly on its GW or hard potentials, with real-space projectors and from a rough start in RPBE), on a saddle and the minima on its two sides, as rev-vdW-DF2 made them from a learned potential's path. They share the slab of 56 atoms, the k-mesh and the smearing. Both values are without spin, so that they can be compared. rev-vdW-DF2 found no moment at the saddle, though r²SCAN may have a lower, magnetic state. The minima needn't be the lowest states of the reactants and products, and a star marks what is adsorbed. This tests the programs, and says nothing of the functional's own error.", "bonded": {"before": "C to 2 Ru; N to 2 Ru", "top": "C to 2 Ru; N to 2 Ru; H to 1 Ru", "after": "C to 2 Ru; N to 2 Ru; H to 3 Ru"}, "top_above_the_minimum_before_it_eV": {"our DFT code": 1.175, "VASP": 1.171, "difference": "0.004 eV, 0.3% of their mean size"}, "top_above_the_minimum_after_it_eV": {"our DFT code": 1.091, "VASP": 1.091, "difference": "0.000 eV, 0.0% of their mean size"}, "run_times": ["r²SCAN+rVV10 single point on a slab in our DFT code, with a search for lower electronic states, 3 runs (60 atoms): 159 to 194 s each on 16 vCPUs (AMD EPYC, Intel Xeon)."]}